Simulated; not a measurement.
{"formula": "FrRbAs3", "space_group": "Fmmm", "property": "orbital make-up of the electronic states", "method": {"name": "r²SCAN+rVV10, with Löwdin's projections of the states", "program": "our DFT code", "known_error": "In our tests on 61 crystals, our DFT code and VASP agreed within 0.05 eV on a centre and 1 point on a share nine times in ten, but another choice of orbitals often changes a share by 10 to 60% of itself, and typically moves a centre by 0.1 eV, or by 0.3 for an early metal's d and 0.7 for a metal's p."}, "notes": ["Our DFT code projects the states on free atoms' orbitals, made orthogonal by Löwdin's method, and our own script averages over energy, so counts and shares are approximate.", "A shell's centre is the mean energy of the middle 80% of its filled states, over all its element's atoms, and its marks are the means around their 10% and 90% points. Its count includes its share of the bonds, so a formally empty shell has one too.", "Energies are from the valence-band top, and states are counted down to −17 eV. A shell may have gaps between its marks, so its centre is a mean and needn't be a level. Weight in a distant band can pull a mark far out, and the centre too.", "The shares of the highest filled and the lowest empty state are means over any states that are degenerate with them. Those within 0.3 eV can differ, since a flatter band nearby can outweigh that state.", "The rest of the states lies in shells that aren't named, such as most elements' outer s, or in no orbital, as between the atoms. Most metals' empty p shells aren't projected on, so their neighbours' counts and shares take in part of that weight.", "These states are calculated without spin–orbit coupling, which would split Rb 4p.", "The remaining notes are on the crystal's structure and ground state.", "Nearly all the compounds of Fr from which the hull is built are copies of like elements' compounds, so a missing competing phase is likelier than usual."], "caution": "The crystal's structure or ground state is in some doubt; see the notes after the results.", "structure": {"cell": {"a": 8.967, "b": 10.33, "c": 16.293}, "sites": [["Fr", "8f", 0.25, 0.25, 0.25], ["Rb", "8h", 0, 0.2402, 0], ["As", "8i", 0, 0, 0.3545], ["As", "16n", 0.2316, 0, 0.4268]], "relaxed_in": "r²SCAN+rVV10", "starting_structure": "a guess, made by putting other elements into another crystal's structure, with its cell estimated from like compounds, by learned potentials and a fit to DFT's volumes"}, "values": {"filled_shells": {"Rb 4p": {"electrons_per_atom": 6.0, "centre_eV": -11.93, "lower_mark_eV": -12.2, "upper_mark_eV": -11.8}, "As 4s": {"electrons_per_atom": 1.7, "centre_eV": -10.87, "lower_mark_eV": -13.7, "upper_mark_eV": -6.0}, "As 4p": {"electrons_per_atom": 3.7, "centre_eV": -2.95, "lower_mark_eV": -8.0, "upper_mark_eV": -0.8}}, "shares_within_0.3_eV_of_the_valence_band_top_percent": {"As 4p": 94, "the rest": 6}, "shares_within_0.3_eV_of_the_conduction_band_bottom_percent": {"As 4p": 71, "As 4s": 8, "the rest": 21}, "shares_of_the_highest_filled_state_percent": {"As 4p": 96, "the rest": 4}, "shares_of_the_lowest_empty_state_percent": {"As 4p": 54, "As 4s": 15, "the rest": 31}}, "ground_state": {"method": "r²SCAN+rVV10", "program": "our DFT code", "energy_above_hull_meV_per_atom": 1, "magnetic_order": "none"}, "notes_on_the_results": {"notes": ["The highest energy at which Rb 4p holds most of the states is −11.61 eV, and the next band begins 1.30 eV above that.", "The remaining notes are on the crystal's structure and ground state.", "At its size, the gap in r²SCAN+rVV10 is typically 20 to 40% too narrow, by our tests, and can be under half the real one."]}, "run_times": {"this_property": ["Our DFT code, r²SCAN+rVV10 single point with density of states (10 atoms, 5×5×5 k-mesh, 9×9×9 k-mesh for the density of states): 45 s on 16 vCPUs (Intel Xeon)."]}}